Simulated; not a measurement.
{"material": "Fm-3m ScAs(100) on F-43m TmNiSb(100)", "family": "metals on semiconductors and insulators", "design": {"substrate": "TmNiSb", "film": "ScAs", "fit": 1}, "method": "One abrupt interface between two stoichiometric slabs in vacuum, at 0 K, with the film strained to the substrate. Indices are on the axes of each space group's standard setting. Each crystal was relaxed beforehand in r²SCAN+rVV10 in VASP. The learned potential PET-MAD ranked its faces and endings, and with D3 chose the arrangement, and but for magnetic metals and some other magnets set the film's thinning and inner displacements and each slab's far face, which DFT holds as they are. r²SCAN+rVV10 in our DFT code (PAW, 480 eV, dipole correction) relaxed up to 6 Å on each side of the interface, and the same atoms of each slab alone, for up to three pairs of endings. The values are those of the pair with the highest work of separation less the cost of its two cuts, which is the potential's less what the bare slabs gain in DFT. Band edges are those of the unstrained bulk crystals in HSE06, plus any spin–orbit shift from r²SCAN in VASP, lined up by the atoms' potentials in each slab's middle, and followed to the interface along any field there.", "check_against_measurements": {"summary": "The barriers were compared with published measurements on 249 pairs, whatever face was measured and with a pair's two barriers related by its measured gap, and were 0.45 eV off for electrons and 0.53 for holes (root mean square), with the largest misses on wide gaps. Their differences between two substrates under one metal beat predicting none, though for electrons only narrowly without the gaps of over 5 eV, but those between two metals on one substrate didn't: they were 0.44 eV off against 0.38, though 70% of those measured at 0.2 eV or more had the right sign. The works were compared with those of 62 pairs, mostly from liquid drops on ceramics or glass and then raised by 28% (the median by which the solid metals' calculated surface energies exceed their liquids' measured surface tensions), and were 0.76 J/m² too high on average, most of all on nitrides, SiC and diamond, and their differences were worse than predicting none (1.04 against 0.54 J/m²). The dipole is unchecked. Where two metals' barriers were calculated to differ by 0.65 eV or more, the measured difference was typically a third of that, so a ranking of metals is the calculation's, and may not hold in real contacts. The 25 electron barriers that were calculated at 0.6 eV or less, with 1.5 eV or more for holes, were 0.5 eV too low on average. About a fifth of the library was added after this comparison: most of its magnets, ordered alloys and semimetals, every crystal of over 24 atoms, and those with Pr, Nd or a noble gas. Eleven electron barriers with those metals, seven of them Cr's, were then 0.77 eV off, or 0.43 without Cr on BN, which was 2.2 eV too low. Three more were stopped unfinished.", "properties": {"electron barrier": {"bar": "missed, with an error in a change of substrate of 0.63 eV, against a bar of 0.40 and 1.31 for predicting no change", "least_change_taken_as_resolved": "0.65 eV"}, "hole barrier": {"bar": "missed, with an error in a change of substrate of 0.80 eV, against a bar of 0.40 and 1.71 for predicting no change", "least_change_taken_as_resolved": "0.8 eV"}}, "failed": {"a barrier's change between two metals on one substrate": "an error of 0.44 eV, against a bar of 0.40 and 0.38 for predicting no change", "work of separation": "an error in a change of 1.04 J/m², against a bar of 0.45 and 0.54 for predicting no change"}}, "known_limit": "Against measurements of liquid metals on crystals with a gap, this method's works of separation did worse than predicting no change. They are those of ideal, clean faces, and can be many times the measured ones, above all on diamond, SiC and nitrides. Where our DFT code holds a lanthanide's 4f shell in the core, it uses pslibrary's PAW files with an added f projector. That projector was set by agreement with VASP, so a repeat in VASP isn't wholly independent.", "warnings": ["The 4f electrons of Tm are held in the core, as for a trivalent atom, by pslibrary's PAW files with an added f projector that was set by agreement with VASP.", "Nothing tests how far the two crystals would react in time, or whether this interface could be grown. Other faces, endings or oxygen contents can give very different values."], "caution": "Some of these results are doubtful; see the notes after them.", "substrate": {"formula": "TmNiSb", "space_group": "F-43m", "lattice_lengths_A": [6.233, 6.233, 6.233], "face": "(100)", "cells_in_the_ending": 2, "outer_planes_before_relaxing": "Ni, Tm₂Sb₂ at 1.6 Å", "on_the_relaxed_bare_face": "each element's outermost atom lies at a depth of 0.0 Å for Ni, 1.1 Å for Sb and 1.2 Å for Tm", "hse06_gap_eV": 0.38, "r2scan_rvv10_gap_without_spin_orbit_coupling_eV": 0.36, "spin_orbit_coupling_included": true, "bare_ionisation_energy_eV": 3.86, "bare_electron_affinity_eV": 3.48}, "film": {"formula": "ScAs", "space_group": "Fm-3m", "lattice_lengths_A": [5.47, 5.47, 5.47], "face": "(100)", "cells_in_the_ending": 1, "outer_planes_before_relaxing": "ScAs, ScAs at 2.7 Å", "on_the_relaxed_bare_face": "each element's outermost atom lies at a depth of 0.0 Å for As and 0.2 Å for Sc", "note": "The lattice lengths are the unstrained crystal's, and the bare levels the strained film's.", "bare_work_function_eV": 4.32}, "fit": "5 cells of ScAs(100) on 4 of TmNiSb(100), with [031] along [01-1], in 77.7 Å² and 146 atoms; the film is strained by +1.9% and +1.9% in the plane and −0.6% along its normal", "values": {"electron_barrier_eV": 0.31, "hole_barrier_eV": 0.08, "work_of_separation_J_per_m2": 1.72, "shortest_distance_across_A": 2.44, "interface_dipole_eV": 0.54}, "standard_errors": {"electron_barrier_eV": 0.2, "hole_barrier_eV": 0.2, "interface_dipole_eV": 0.2}, "definitions": {"electron_barrier_eV": "The substrate's conduction edge less the Fermi level.", "hole_barrier_eV": "The Fermi level less the substrate's valence edge.", "work_of_separation_J_per_m2": "The energy to part the interface into two relaxed slabs, with the film still strained.", "shortest_distance_across_A": "The shortest distance between an atom of the substrate and one of the film.", "interface_dipole_eV": "How far joining raises the film's levels against the substrate's, from where a common vacuum level puts them.", "standard_errors": "Rough allowances for tied endings, a field in a slab, charge in r²SCAN's bands or a semimetal's gap on the k-mesh. They aren't statistical, and leave out the method's own error."}, "search": ["the learned potential PET-MAD, with D3's dispersion, relaxed 32 placings, and has a work of separation of 1.83 J/m² for this one", "TmNiSb(100) is made neutral by a partly filled outer plane, and ends, before relaxing and in 2 cells of its face, in Ni, Tm₂Sb₂ at 1.6 Å", "ScAs ends, before relaxing and in one cell of its face, in ScAs, ScAs at 2.7 Å", "the potential has no spin, and was given Y in place of Tm"], "other_endings": [], "bonding": "shortest distance across 2.44 Å (As–Ni, the film's atom first); contacts within 1.17 times their covalent radii and 0.7 Å of both atoms' shortest: As–Ni 5.1 per nm² at 2.44 Å, Sc–Ni 5.1 per nm² at 2.64–2.70 Å, As–Tm 5.1 per nm² at 3.00–3.48 Å, Sc–Sb 2.6 per nm² at 3.31 Å, Sc–Tm 5.1 per nm² at 3.39–3.64 Å", "structure": {"cell_A": [[0.0, 8.815, 0.0], [-8.815, 0.0, 0.0], [0.0, 0.0, 50.4]], "symbols": "Ni Tm Sb Tm Sb Ni Ni Tm Sb Tm Sb Ni Ni Tm Sb Tm Sb Ni Ni Tm Sb Tm Sb Ni Ni Tm Sb Tm Sb Ni Ni Tm Sb Tm Sb Ni Ni Tm Sb Tm Sb Ni Ni Tm Sb Tm Sb Ni Ni Tm Sb Tm Sb Ni Ni Tm Sb Tm Sb Ni Ni Tm Sb Tm Sb Ni Ni Tm Sb Tm Sb Ni Ni Tm Sb Tm Sb Ni Ni Tm Sb Tm Sb Ni Ni Tm Sb Tm Sb Ni Ni Tm Sb Tm Sb Ni Sc As Sc As Sc As Sc As Sc As Sc As Sc As Sc As Sc As Sc As Sc As Sc As Sc As Sc As Sc As Sc As Sc As Sc As Sc As Sc As Sc As Sc As Sc As Sc As Sc As", "substrate_atoms": 96, "positions_from_the_learned_potential_A": [[-8.81, 6.61, 6.6], [-6.7, 2.21, 7.82], [-0.0, 4.42, 7.79], [-2.12, 2.21, 7.82], [-4.41, 4.4, 7.79], [-2.2, 4.41, 9.41], [-6.61, 4.41, 9.41], [-0.0, 8.81, 10.98], [-2.2, 2.2, 10.97], [-0.0, 4.41, 10.98], [-6.62, 2.2, 10.97], [-8.82, 6.61, 12.57], [-8.82, 2.2, 12.57], [-2.2, 6.61, 14.13], [-8.82, 4.41, 14.13], [-2.2, 2.2, 14.13], [-4.41, 4.41, 14.13], [-2.2, 4.41, 15.69], [-6.61, 4.41, 15.69], [-4.41, 4.41, 17.24], [-2.2, 2.2, 17.24], [0.0, 4.41, 17.24], [-6.61, 2.2, 17.24], [0.0, 6.61, 18.8], [-8.82, 2.2, 18.8], [-6.61, 2.2, 20.36], [-0.0, 4.41, 20.36], [-2.2, 2.2, 20.36], [-0.0, 0.0, 20.36], [-2.2, 4.41, 21.92], [-6.61, 4.41, 21.92], [-4.41, 4.41, 23.48], [-2.2, 2.2, 23.48], [0.0, 4.41, 23.48], [-2.2, 6.61, 23.48], [-0.0, 6.61, 25.04], [-0.0, 2.2, 25.04], [-2.21, 6.6, 26.6], [-0.0, 4.43, 26.66], [-2.19, 2.19, 26.61], [-0.0, 8.79, 26.66], [-2.22, 4.4, 28.22], [-6.6, 4.44, 28.21], [-8.81, 8.64, 29.9], [-2.05, 2.16, 29.7], [-0.02, 4.58, 29.9], [-6.78, 2.25, 29.7], [-0.01, 2.2, 31.33], [-4.41, 2.21, 6.6], [-2.29, 6.62, 7.82], [-4.41, 0.01, 7.79], [-6.53, 6.61, 7.82], [-0.0, 8.81, 7.79], [-6.61, 0.0, 9.41], [-2.2, 0.0, 9.41], [-4.41, 4.4, 10.98], [-6.61, 6.61, 10.97], [-4.41, 0.01, 10.98], [-2.21, 6.61, 10.97], [-4.41, 2.2, 12.57], [-4.41, 6.61, 12.57], [-6.61, 2.2, 14.13], [-4.41, 8.82, 14.13], [-6.61, 6.61, 14.13], [-8.82, 8.82, 14.13], [-6.61, 0.0, 15.69], [-2.2, 8.82, 15.69], [-8.82, 8.82, 17.24], [-6.61, 6.61, 17.24], [-4.41, 0.0, 17.24], [-2.2, 6.61, 17.24], [-4.41, 2.2, 18.8], [-4.41, 6.61, 18.8], [-2.2, 6.61, 20.36], [-4.41, 0.0, 20.36], [-6.61, 6.61, 20.36], [-4.41, 4.41, 20.36], [-6.61, 8.82, 21.92], [-2.2, 0.0, 21.92], [0.0, 0.0, 23.48], [-6.61, 6.61, 23.48], [-4.41, 0.0, 23.48], [-6.61, 2.2, 23.48], [-4.41, 2.2, 25.04], [-4.41, 6.61, 25.04], [-6.62, 2.22, 26.61], [-4.41, 0.02, 26.67], [-6.6, 6.62, 26.6], [-4.41, 4.39, 26.67], [-6.6, 0.01, 28.21], [-2.21, 8.78, 28.22], [-4.46, 4.15, 29.93], [-6.47, 6.67, 29.72], [-4.37, 0.25, 29.92], [-2.35, 6.55, 29.72], [-4.42, 6.62, 31.31], [-5.29, 8.38, 43.63], [-2.65, 7.49, 43.8], [-2.65, 7.49, 41.03], [-5.3, 8.37, 41.01], [-5.3, 8.37, 38.31], [-2.65, 7.49, 38.31], [-2.67, 7.51, 35.61], [-5.33, 8.38, 35.66], [-5.41, 8.36, 33.1], [-2.76, 7.57, 32.82], [-1.77, 1.32, 43.63], [-7.94, 0.44, 43.8], [-7.94, 0.44, 41.03], [-1.77, 1.32, 41.01], [-1.77, 1.32, 38.31], [-7.94, 0.44, 38.31], [-7.99, 0.44, 35.59], [-1.78, 1.33, 35.59], [-1.89, 1.37, 32.93], [-8.04, 0.4, 32.76], [-3.53, 4.85, 43.63], [-0.88, 3.97, 43.8], [-0.88, 3.97, 41.03], [-3.53, 4.85, 41.01], [-3.53, 4.84, 38.31], [-0.89, 3.96, 38.31], [-0.83, 3.96, 35.59], [-3.5, 4.84, 35.66], [-3.42, 4.87, 33.1], [-0.79, 4.0, 32.76], [-0.0, 6.61, 43.63], [-6.17, 5.73, 43.8], [-6.17, 5.73, 41.03], [-0.01, 6.61, 41.01], [-0.01, 6.61, 38.31], [-6.18, 5.73, 38.31], [-6.15, 5.7, 35.61], [-0.01, 6.61, 35.58], [-0.01, 6.61, 32.95], [-6.07, 5.65, 32.82], [-7.06, 3.09, 43.63], [-4.41, 2.2, 43.8], [-4.41, 2.2, 41.03], [-7.06, 3.08, 41.01], [-7.06, 3.08, 38.31], [-4.41, 2.2, 38.31], [-4.41, 2.2, 35.6], [-7.05, 3.07, 35.59], [-6.94, 3.03, 32.93], [-4.41, 2.2, 32.72]], "relaxed_positions_A": [[-8.81, 6.61, 6.6], [-6.7, 2.21, 7.82], [-0.0, 4.42, 7.79], [-2.12, 2.21, 7.82], [-4.41, 4.4, 7.79], [-2.2, 4.41, 9.41], [-6.61, 4.41, 9.41], [-0.0, 8.81, 10.98], [-2.2, 2.2, 10.97], [-0.0, 4.41, 10.98], [-6.62, 2.2, 10.97], [-8.82, 6.61, 12.57], [-8.82, 2.2, 12.57], [-2.2, 6.61, 14.13], [-8.82, 4.41, 14.13], [-2.2, 2.2, 14.13], [-4.41, 4.41, 14.13], [-2.2, 4.41, 15.69], [-6.61, 4.41, 15.69], [-4.41, 4.41, 17.24], [-2.2, 2.2, 17.24], [0.0, 4.41, 17.24], [-6.61, 2.2, 17.24], [0.0, 6.61, 18.8], [-8.82, 2.2, 18.8], [-6.61, 2.2, 20.36], [0.0, 4.41, 20.36], [-2.2, 2.2, 20.36], [0.0, 0.0, 20.36], [-2.2, 4.41, 21.92], [-6.61, 4.41, 21.92], [-4.41, 4.41, 23.48], [-2.2, 2.2, 23.48], [0.0, 4.41, 23.48], [-2.2, 6.61, 23.48], [0.0, 6.61, 25.04], [0.0, 2.2, 25.04], [-2.21, 6.6, 26.57], [-0.0, 4.42, 26.62], [-2.19, 2.19, 26.57], [-0.0, 8.8, 26.62], [-2.21, 4.39, 28.16], [-6.61, 4.45, 28.16], [-8.8, 8.68, 29.8], [-2.08, 2.16, 29.63], [-0.01, 4.54, 29.8], [-6.74, 2.24, 29.63], [-0.0, 2.2, 31.19], [-4.41, 2.21, 6.6], [-2.29, 6.62, 7.82], [-4.41, 0.01, 7.79], [-6.53, 6.61, 7.82], [-0.0, 8.81, 7.79], [-6.61, 0.0, 9.41], [-2.2, 0.0, 9.41], [-4.41, 4.4, 10.98], [-6.61, 6.61, 10.97], [-4.41, 0.01, 10.98], [-2.21, 6.61, 10.97], [-4.41, 2.2, 12.57], [-4.41, 6.61, 12.57], [-6.61, 2.2, 14.13], [-4.41, 8.82, 14.13], [-6.61, 6.61, 14.13], [-8.82, 8.82, 14.13], [-6.61, 0.0, 15.69], [-2.2, 8.82, 15.69], [-8.82, 8.82, 17.24], [-6.61, 6.61, 17.24], [-4.41, 0.0, 17.24], [-2.2, 6.61, 17.24], [-4.41, 2.2, 18.8], [-4.41, 6.61, 18.8], [-2.2, 6.61, 20.36], [-4.41, 0.0, 20.36], [-6.61, 6.61, 20.36], [-4.41, 4.41, 20.36], [-6.61, 8.82, 21.92], [-2.2, 0.0, 21.92], [0.0, 0.0, 23.48], [-6.61, 6.61, 23.48], [-4.41, 0.0, 23.48], [-6.61, 2.2, 23.48], [-4.41, 2.2, 25.04], [-4.41, 6.61, 25.04], [-6.62, 2.22, 26.57], [-4.41, 0.01, 26.63], [-6.6, 6.63, 26.57], [-4.41, 4.4, 26.63], [-6.61, 0.01, 28.16], [-2.21, 8.78, 28.16], [-4.45, 4.2, 29.82], [-6.51, 6.68, 29.67], [-4.36, 0.21, 29.82], [-2.31, 6.55, 29.67], [-4.41, 6.61, 31.21], [-5.29, 8.38, 43.55], [-2.65, 7.49, 43.73], [-2.65, 7.49, 40.96], [-5.29, 8.37, 40.93], [-5.29, 8.37, 38.23], [-2.65, 7.49, 38.23], [-2.66, 7.5, 35.52], [-5.33, 8.38, 35.57], [-5.4, 8.38, 32.99], [-2.77, 7.57, 32.74], [-1.77, 1.33, 43.55], [-7.94, 0.44, 43.73], [-7.94, 0.44, 40.96], [-1.77, 1.32, 40.93], [-1.77, 1.32, 38.23], [-7.94, 0.44, 38.23], [-7.99, 0.45, 35.5], [-1.77, 1.34, 35.51], [-1.89, 1.34, 32.83], [-8.04, 0.41, 32.65], [-3.53, 4.85, 43.55], [-0.88, 3.97, 43.73], [-0.88, 3.97, 40.96], [-3.53, 4.85, 40.93], [-3.53, 4.85, 38.23], [-0.89, 3.97, 38.23], [-0.84, 3.95, 35.5], [-3.49, 4.84, 35.57], [-3.42, 4.84, 32.99], [-0.78, 4.0, 32.65], [-0.0, 6.62, 43.55], [-6.17, 5.73, 43.73], [-6.17, 5.73, 40.96], [-0.01, 6.61, 40.93], [-0.0, 6.61, 38.23], [-6.18, 5.73, 38.23], [-6.16, 5.72, 35.52], [-0.0, 6.61, 35.47], [-0.01, 6.61, 32.8], [-6.05, 5.65, 32.74], [-7.06, 3.09, 43.55], [-4.41, 2.21, 43.73], [-4.41, 2.21, 40.96], [-7.06, 3.08, 40.93], [-7.06, 3.08, 38.23], [-4.41, 2.2, 38.23], [-4.41, 2.2, 35.53], [-7.05, 3.07, 35.51], [-6.94, 3.06, 32.83], [-4.41, 2.2, 32.68]], "largest_force_eV_per_A": 0.028}, "notes_on_the_results": {"warnings": ["TmNiSb's bare levels, and so the dipole, are those of its partly filled plane, and may be far from a real surface's. So may the line-up, where the crystals hardly bond.", "The Fermi level has reached r²SCAN's own valence band, whose carriers hold it back, so the barriers are less sure. The edges are read just behind the relaxed atoms.", "ScAs has few states at its Fermi level, which its faces, strain or doping can therefore move, and it's calculated without spin–orbit coupling."]}, "run_times": ["structure search with the learned potential PET-MAD and D3 (146 atoms): 126 s on 16 vCPUs (Intel Xeon).", "r²SCAN+rVV10 potentials and edges of a bulk crystal in our DFT code (3 atoms): 7 s on 16 vCPUs (AMD EPYC).", "HSE06 band edges of a bulk crystal in our DFT code (3 atoms): 15 s on 16 vCPUs (AMD EPYC).", "r²SCAN+rVV10 relaxation of a slab in our DFT code, 3 runs (50 to 146 atoms): 29 to 555 s each on 16 vCPUs (AMD EPYC, Intel Xeon).", "r²SCAN+rVV10 single point of a slab in our DFT code (146 atoms): 612 s on 60 vCPUs (AMD EPYC).", "r²SCAN+rVV10 single point of a slab in our DFT code, 2 runs (50 to 96 atoms): 120 to 394 s each on 16 vCPUs (AMD EPYC, Intel Xeon)."]}